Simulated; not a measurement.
{"series": "Thermal ALD from Ir(MeCp)(chd) and HCOOH", "what_changes": "the film or its face", "about": "These values are gathered from the members' own records, and the series may have further members that aren't given here. A pair of members is compared in the methods that have both. The methods disagree on it if two put it in opposite orders, each by more than any stated margin, and it's otherwise too close to tell if one is within that margin. Signs are counted likewise. A percentage is null where the mean size is within the margin. Agreement between methods doesn't show that they're right.", "quantities": [{"quantity": "the lowest temperature at which the film grows, limited or not, in K", "methods_and_checks": ["Our own mean-field simulations of thermal ALD on one face of the film, every 25 °C from 50 to 650 °C, with rate constants from plane-wave DFT: rev-vdW-DF2's structures and vibrations, and each functional's single points. Doses are 10 Pa of the precursor for 2 s and 100 Pa of each co-reactant for 10 s. optB88-vdW is close kin to rev-vdW-DF2, and RPBE has no dispersion, which can give a molecule a false barrier to landing. The model has only the film's own surface and buries free carbon only where a quantity says so, so it can miss the decomposition that ends a real window. It assumes that by-products never return, so that an uphill cycle can run, that a dose of Si or B limits itself, and that just one layer of a compound film can react in a cycle, and mixes freely. It also assumes that H and a co-reactant's own species don't crowd the precursor's, though in DFT's layers they do. Many windows rest on that, so a note gives rev-vdW-DF2's value with shared crowding where it differs. Each cycle has its own list of steps, whose choice can change a carbon-bearing precursor's growth hundreds of times, and decide whether there is any. A full layer can jam, since a step's products need their whole size in it, which can give a false lack of growth. Growth can be very sensitive to those sizes: making one residue 7% smaller cut one cycle's a hundredfold, and giving fragments that differ only in H their own sizes, in place of one, moved some onsets by over 200 K, in several functionals alike. Growth counts as the film's where it's near its composition, the precursor doesn't go on depositing with its residues, and no one foreign solid stays favoured, with over one atom a nm² of its foreign elements on the face, through all the doses (in unlimited growth, the precursor's) of the last cycle, or of most of the last ones where they swing. One usually is after some dose, so a real film may be impure. Growth doesn't count as self-limited where a longer dose of the precursor, or of a co-reactant with Al or Zn, was found to raise the deposit steeply, to several layers. All four functionals put every checked deposition from a halide, a carbonyl or RuO4 too far uphill, by about half of its enthalpy's mean size, so a lack of growth, or etching, may be false even where they agree. This model missed our pass mark against published processes (70% of each outcome right, and temperatures within 50 K, better than guessing their median and 75% in order). So did an earlier version, whose cases guided its changes. It ran at its own doses, on flat faces, and is fitted to no case, but wasn't built blind to any. Growth counted, self-limited or not, at any temperature that the paper tried, unless one foreign solid stayed favoured. The figures are rev-vdW-DF2's. Its new cases are too few for a pass. Of 6 processes that grew the metal, it grew it in 3, but all of those are just old cases with one more dose. In 6 that grew an oxide or a nitride, it grew no metal, but nothing else either. For 7 precursors, its temperatures of decomposition were a mean 219 K from the published ones (42% of the absolute temperature; +162 K with its sign), or 120 K (23%; +40 K) if their carbon can become graphite, against 85 K for guessing their median. Many of the published ones are only upper bounds, and one is disputed. On the old cases, which are no test of the changes, it grew the metal in 19 of the 24 that did (RPBE in 4, and rev-vdW-DF2 in 2 if every adsorbate crowds every other), and wrongly in 3 of the 11 that didn't. It was off by 78 K (16%; +58 K) in 18 lowest reported temperatures of growth, against 47 K for guessing, and by 267 K (50%; +255 K) in 8 of decomposition, or 126 K (24%; +37 K) with graphite, against 86 K. Temperatures outside 50 to 650 °C count as those ends, and without graphite 9 of the 15 precursors didn't decompose below 650 °C. Most of the processes that grew the metal burn the ligands of Ru, Rh or Ir, and none confirms the model's growth from a chloride, or of a silicide or an aluminide. The model also missed our pass mark on published processes for Co, Cu, Ni, Pt, W and four nitrides, with no silicide or aluminide among them. They were listed beforehand, but the model was then changed after runs on closely related cycles, and a few weren't calculated. In rev-vdW-DF2 it grew the metal in 13 of 15 that did (7 if every adsorbate crowds every other, and 4 in RPBE), though two of those were only a Cu precursor's own decomposition. The count stayed at 13 until more of nitrogen's steps were added, which made it 14, but that came after these results had been seen, so the gain is no test. It grew the metal in just 2 of 12 more that had been set aside as poorer tests. It grew a conducting nitride in 2 of 10 that did, and only from 450 °C. Of 28 that gave an oxide, another nitride or nothing, it wrongly grew the conductor in 11 (4 with that crowding), and nothing in 14. With O₂ or O₃ as the only co-reactant, all 12 processes of Co, Cu, Ni and W really gave oxides, but it gave the metal in 7. It was off by a mean 122 K (23% of the absolute temperature; +89 K with its sign) in 11 lowest reported temperatures of growth, most of all on the nitrides, against 79 K for guessing their median. In 11 temperatures of decomposition, many only bounds and none on Cu or Ni, it was off by 264 K (51%; +264 K), or 135 K (26%; +84 K) with graphite, against 66 K. Those figures count as 650 °C the 2 that didn't grow below that, and the 7 that didn't decompose (1 with graphite)."], "members": [{"member": "Ir(100)", "note": "With shared crowding, none. How much of it would form wasn't calculated. As the precursor lands, a ligand already lets go of much of its hold on the metal, so its binding includes that, and its first barriers aren't those of the whole molecule. Whether a search finds such a form is partly chance, and can make similar precursors' binding differ by over 2 eV. The precursor's carbon has no sink in the model's main runs, so any that stays shuts the face, and limits the growth by assumption. A lack of deposition by the precursor alone, or a window's upper end, is therefore no sign that it's stable. In the other limit, if its carbon can also become graphite with no barrier, which may be too easy, the precursor alone first goes on depositing at 325 °C in rev-vdW-DF2. Only bare C atoms and chains become graphite, so any other fragments can jam the face, and delay that by over 100 K. At 175 and 350 °C in optB88-vdW the cycles don't settle, but swing, and their mean is given. Such swings need the model's uniform layer, and may not be real.", "rev-vdW-DF2": 798.0, "r²SCAN+rVV10": 898.0, "optB88-vdW": 798.0, "RPBE": 573.0}, {"member": "Ir(111)", "note": "None up to 923 K in RPBE. How much of it would form wasn't calculated. The precursor's carbon has no sink in the model's main runs, so any that stays shuts the face, and limits the growth by assumption. A lack of deposition by the precursor alone, or a window's upper end, is therefore no sign that it's stable. In the other limit, if its carbon can also become graphite with no barrier, which may be too easy, the precursor alone first goes on depositing at 425 °C in rev-vdW-DF2. Only bare C atoms and chains become graphite, so any other fragments can jam the face, and delay that by over 100 K.", "r²SCAN+rVV10": 773.0}, {"member": "Ir(211)", "note": "With shared crowding, none. How much of it would form wasn't calculated. At 300 °C in rev-vdW-DF2 the deposit rises in step with the precursor's dose, though the precursor alone deposits almost nothing. That run has only the shared steps, and may crowd the precursor's own O, N or Si differently, so either result may be false. In the model all sites are alike, and each fragment and top has the best place that was found, so on this face every site can act as the step's edge, and the terraces have no paths of their own. As the precursor lands, a ligand already lets go of much of its hold on the metal, so its binding includes that, and its first barriers aren't those of the whole molecule. Whether a search finds such a form is partly chance, and can make similar precursors' binding differ by over 2 eV. The precursor's carbon has no sink in the model's main runs, so any that stays shuts the face, and limits the growth by assumption. A lack of deposition by the precursor alone, or a window's upper end, is therefore no sign that it's stable. In the other limit, if its carbon can also become graphite with no barrier, which may be too easy, the precursor alone first goes on depositing at 75 °C in rev-vdW-DF2. Only bare C atoms and chains become graphite, so any other fragments can jam the face, and delay that by over 100 K. Growth counts as self-limited at 200 to 250, 325 to 375 and 425 to 650 °C in rev-vdW-DF2; 575 to 650 °C in optB88-vdW, though it's unlimited at a lower temperature. Only thresholds tell the two apart, so it may still rise in step with the dose. Growth counts as self-limited at 500 to 575 °C in r²SCAN+rVV10, but may not be saturated, since at up to 100 K less the deposit rises steeply with a longer dose. At 300 to 400 and 475 °C in RPBE the cycles don't settle, but swing, and their mean is given. Such swings need the model's uniform layer, and may not be real.", "RPBE": 748.0}]}, {"quantity": "the lowest temperature at which the precursor by itself goes on depositing its metal, or a carbide, nitride, oxide or phosphide of it, in K", "methods_and_checks": ["Our own mean-field simulations of thermal ALD on one face of the film, every 25 °C from 50 to 650 °C, with rate constants from plane-wave DFT: rev-vdW-DF2's structures and vibrations, and each functional's single points. Doses are 10 Pa of the precursor for 2 s and 100 Pa of each co-reactant for 10 s. optB88-vdW is close kin to rev-vdW-DF2, and RPBE has no dispersion, which can give a molecule a false barrier to landing. The model has only the film's own surface and buries free carbon only where a quantity says so, so it can miss the decomposition that ends a real window. It assumes that by-products never return, so that an uphill cycle can run, that a dose of Si or B limits itself, and that just one layer of a compound film can react in a cycle, and mixes freely. It also assumes that H and a co-reactant's own species don't crowd the precursor's, though in DFT's layers they do. Many windows rest on that, so a note gives rev-vdW-DF2's value with shared crowding where it differs. Each cycle has its own list of steps, whose choice can change a carbon-bearing precursor's growth hundreds of times, and decide whether there is any. A full layer can jam, since a step's products need their whole size in it, which can give a false lack of growth. Growth can be very sensitive to those sizes: making one residue 7% smaller cut one cycle's a hundredfold, and giving fragments that differ only in H their own sizes, in place of one, moved some onsets by over 200 K, in several functionals alike. Growth counts as the film's where it's near its composition, the precursor doesn't go on depositing with its residues, and no one foreign solid stays favoured, with over one atom a nm² of its foreign elements on the face, through all the doses (in unlimited growth, the precursor's) of the last cycle, or of most of the last ones where they swing. One usually is after some dose, so a real film may be impure. Growth doesn't count as self-limited where a longer dose of the precursor, or of a co-reactant with Al or Zn, was found to raise the deposit steeply, to several layers. All four functionals put every checked deposition from a halide, a carbonyl or RuO4 too far uphill, by about half of its enthalpy's mean size, so a lack of growth, or etching, may be false even where they agree. This model missed our pass mark against published processes (70% of each outcome right, and temperatures within 50 K, better than guessing their median and 75% in order). So did an earlier version, whose cases guided its changes. It ran at its own doses, on flat faces, and is fitted to no case, but wasn't built blind to any. Growth counted, self-limited or not, at any temperature that the paper tried, unless one foreign solid stayed favoured. The figures are rev-vdW-DF2's. Its new cases are too few for a pass. Of 6 processes that grew the metal, it grew it in 3, but all of those are just old cases with one more dose. In 6 that grew an oxide or a nitride, it grew no metal, but nothing else either. For 7 precursors, its temperatures of decomposition were a mean 219 K from the published ones (42% of the absolute temperature; +162 K with its sign), or 120 K (23%; +40 K) if their carbon can become graphite, against 85 K for guessing their median. Many of the published ones are only upper bounds, and one is disputed. On the old cases, which are no test of the changes, it grew the metal in 19 of the 24 that did (RPBE in 4, and rev-vdW-DF2 in 2 if every adsorbate crowds every other), and wrongly in 3 of the 11 that didn't. It was off by 78 K (16%; +58 K) in 18 lowest reported temperatures of growth, against 47 K for guessing, and by 267 K (50%; +255 K) in 8 of decomposition, or 126 K (24%; +37 K) with graphite, against 86 K. Temperatures outside 50 to 650 °C count as those ends, and without graphite 9 of the 15 precursors didn't decompose below 650 °C. Most of the processes that grew the metal burn the ligands of Ru, Rh or Ir, and none confirms the model's growth from a chloride, or of a silicide or an aluminide. The model also missed our pass mark on published processes for Co, Cu, Ni, Pt, W and four nitrides, with no silicide or aluminide among them. They were listed beforehand, but the model was then changed after runs on closely related cycles, and a few weren't calculated. In rev-vdW-DF2 it grew the metal in 13 of 15 that did (7 if every adsorbate crowds every other, and 4 in RPBE), though two of those were only a Cu precursor's own decomposition. The count stayed at 13 until more of nitrogen's steps were added, which made it 14, but that came after these results had been seen, so the gain is no test. It grew the metal in just 2 of 12 more that had been set aside as poorer tests. It grew a conducting nitride in 2 of 10 that did, and only from 450 °C. Of 28 that gave an oxide, another nitride or nothing, it wrongly grew the conductor in 11 (4 with that crowding), and nothing in 14. With O₂ or O₃ as the only co-reactant, all 12 processes of Co, Cu, Ni and W really gave oxides, but it gave the metal in 7. It was off by a mean 122 K (23% of the absolute temperature; +89 K with its sign) in 11 lowest reported temperatures of growth, most of all on the nitrides, against 79 K for guessing their median. In 11 temperatures of decomposition, many only bounds and none on Cu or Ni, it was off by 264 K (51%; +264 K), or 135 K (26%; +84 K) with graphite, against 66 K. Those figures count as 650 °C the 2 that didn't grow below that, and the 7 that didn't decompose (1 with graphite)."], "members": [{"member": "Ir(100)", "note": "No temperature can be given in rev-vdW-DF2, r²SCAN+rVV10 and RPBE. With shared crowding, 898 K. As the precursor lands, a ligand already lets go of much of its hold on the metal, so its binding includes that, and its first barriers aren't those of the whole molecule. Whether a search finds such a form is partly chance, and can make similar precursors' binding differ by over 2 eV. The precursor's carbon has no sink in the model's main runs, so any that stays shuts the face, and limits the growth by assumption. A lack of deposition by the precursor alone, or a window's upper end, is therefore no sign that it's stable. In the other limit, if its carbon can also become graphite with no barrier, which may be too easy, the precursor alone first goes on depositing at 325 °C in rev-vdW-DF2. Only bare C atoms and chains become graphite, so any other fragments can jam the face, and delay that by over 100 K.", "optB88-vdW": 798.0}, {"member": "Ir(111)", "note": "No temperature can be given in rev-vdW-DF2, r²SCAN+rVV10, optB88-vdW and RPBE. The precursor's carbon has no sink in the model's main runs, so any that stays shuts the face, and limits the growth by assumption. A lack of deposition by the precursor alone, or a window's upper end, is therefore no sign that it's stable. In the other limit, if its carbon can also become graphite with no barrier, which may be too easy, the precursor alone first goes on depositing at 425 °C in rev-vdW-DF2. Only bare C atoms and chains become graphite, so any other fragments can jam the face, and delay that by over 100 K."}, {"member": "Ir(211)", "note": "No temperature can be given in RPBE. At 300 °C in rev-vdW-DF2 the deposit rises in step with the precursor's dose, though the precursor alone deposits almost nothing. That run has only the shared steps, and may crowd the precursor's own O, N or Si differently, so either result may be false. In the model all sites are alike, and each fragment and top has the best place that was found, so on this face every site can act as the step's edge, and the terraces have no paths of their own. As the precursor lands, a ligand already lets go of much of its hold on the metal, so its binding includes that, and its first barriers aren't those of the whole molecule. Whether a search finds such a form is partly chance, and can make similar precursors' binding differ by over 2 eV. The precursor's carbon has no sink in the model's main runs, so any that stays shuts the face, and limits the growth by assumption. A lack of deposition by the precursor alone, or a window's upper end, is therefore no sign that it's stable. In the other limit, if its carbon can also become graphite with no barrier, which may be too easy, the precursor alone first goes on depositing at 75 °C in rev-vdW-DF2. Only bare C atoms and chains become graphite, so any other fragments can jam the face, and delay that by over 100 K.", "rev-vdW-DF2": 348.0, "r²SCAN+rVV10": 373.0, "optB88-vdW": 348.0}]}, {"quantity": "the lowest temperature at which one dose of the precursor by itself leaves a C atom a nm² in broken ligands, in K", "methods_and_checks": ["Our own mean-field simulations of thermal ALD on one face of the film, every 25 °C from 50 to 650 °C, with rate constants from plane-wave DFT: rev-vdW-DF2's structures and vibrations, and each functional's single points. Doses are 10 Pa of the precursor for 2 s and 100 Pa of each co-reactant for 10 s. optB88-vdW is close kin to rev-vdW-DF2, and RPBE has no dispersion, which can give a molecule a false barrier to landing. The model has only the film's own surface and buries free carbon only where a quantity says so, so it can miss the decomposition that ends a real window. It assumes that by-products never return, so that an uphill cycle can run, that a dose of Si or B limits itself, and that just one layer of a compound film can react in a cycle, and mixes freely. It also assumes that H and a co-reactant's own species don't crowd the precursor's, though in DFT's layers they do. Many windows rest on that, so a note gives rev-vdW-DF2's value with shared crowding where it differs. Each cycle has its own list of steps, whose choice can change a carbon-bearing precursor's growth hundreds of times, and decide whether there is any. A full layer can jam, since a step's products need their whole size in it, which can give a false lack of growth. Growth can be very sensitive to those sizes: making one residue 7% smaller cut one cycle's a hundredfold, and giving fragments that differ only in H their own sizes, in place of one, moved some onsets by over 200 K, in several functionals alike. Growth counts as the film's where it's near its composition, the precursor doesn't go on depositing with its residues, and no one foreign solid stays favoured, with over one atom a nm² of its foreign elements on the face, through all the doses (in unlimited growth, the precursor's) of the last cycle, or of most of the last ones where they swing. One usually is after some dose, so a real film may be impure. Growth doesn't count as self-limited where a longer dose of the precursor, or of a co-reactant with Al or Zn, was found to raise the deposit steeply, to several layers. All four functionals put every checked deposition from a halide, a carbonyl or RuO4 too far uphill, by about half of its enthalpy's mean size, so a lack of growth, or etching, may be false even where they agree. This model missed our pass mark against published processes (70% of each outcome right, and temperatures within 50 K, better than guessing their median and 75% in order). So did an earlier version, whose cases guided its changes. It ran at its own doses, on flat faces, and is fitted to no case, but wasn't built blind to any. Growth counted, self-limited or not, at any temperature that the paper tried, unless one foreign solid stayed favoured. The figures are rev-vdW-DF2's. Its new cases are too few for a pass. Of 6 processes that grew the metal, it grew it in 3, but all of those are just old cases with one more dose. In 6 that grew an oxide or a nitride, it grew no metal, but nothing else either. For 7 precursors, its temperatures of decomposition were a mean 219 K from the published ones (42% of the absolute temperature; +162 K with its sign), or 120 K (23%; +40 K) if their carbon can become graphite, against 85 K for guessing their median. Many of the published ones are only upper bounds, and one is disputed. On the old cases, which are no test of the changes, it grew the metal in 19 of the 24 that did (RPBE in 4, and rev-vdW-DF2 in 2 if every adsorbate crowds every other), and wrongly in 3 of the 11 that didn't. It was off by 78 K (16%; +58 K) in 18 lowest reported temperatures of growth, against 47 K for guessing, and by 267 K (50%; +255 K) in 8 of decomposition, or 126 K (24%; +37 K) with graphite, against 86 K. Temperatures outside 50 to 650 °C count as those ends, and without graphite 9 of the 15 precursors didn't decompose below 650 °C. Most of the processes that grew the metal burn the ligands of Ru, Rh or Ir, and none confirms the model's growth from a chloride, or of a silicide or an aluminide. The model also missed our pass mark on published processes for Co, Cu, Ni, Pt, W and four nitrides, with no silicide or aluminide among them. They were listed beforehand, but the model was then changed after runs on closely related cycles, and a few weren't calculated. In rev-vdW-DF2 it grew the metal in 13 of 15 that did (7 if every adsorbate crowds every other, and 4 in RPBE), though two of those were only a Cu precursor's own decomposition. The count stayed at 13 until more of nitrogen's steps were added, which made it 14, but that came after these results had been seen, so the gain is no test. It grew the metal in just 2 of 12 more that had been set aside as poorer tests. It grew a conducting nitride in 2 of 10 that did, and only from 450 °C. Of 28 that gave an oxide, another nitride or nothing, it wrongly grew the conductor in 11 (4 with that crowding), and nothing in 14. With O₂ or O₃ as the only co-reactant, all 12 processes of Co, Cu, Ni and W really gave oxides, but it gave the metal in 7. It was off by a mean 122 K (23% of the absolute temperature; +89 K with its sign) in 11 lowest reported temperatures of growth, most of all on the nitrides, against 79 K for guessing their median. In 11 temperatures of decomposition, many only bounds and none on Cu or Ni, it was off by 264 K (51%; +264 K), or 135 K (26%; +84 K) with graphite, against 66 K. Those figures count as 650 °C the 2 that didn't grow below that, and the 7 that didn't decompose (1 with graphite)."], "members": [{"member": "Ir(100)", "note": "Perhaps lower in rev-vdW-DF2, r²SCAN+rVV10, optB88-vdW and RPBE. As the precursor lands, a ligand already lets go of much of its hold on the metal, so its binding includes that, and its first barriers aren't those of the whole molecule. Whether a search finds such a form is partly chance, and can make similar precursors' binding differ by over 2 eV. The precursor's carbon has no sink in the model's main runs, so any that stays shuts the face, and limits the growth by assumption. A lack of deposition by the precursor alone, or a window's upper end, is therefore no sign that it's stable. In the other limit, if its carbon can also become graphite with no barrier, which may be too easy, the precursor alone first goes on depositing at 325 °C in rev-vdW-DF2. Only bare C atoms and chains become graphite, so any other fragments can jam the face, and delay that by over 100 K.", "rev-vdW-DF2": 323.0, "r²SCAN+rVV10": 323.0, "optB88-vdW": 323.0, "RPBE": 323.0}, {"member": "Ir(111)", "note": "None up to 923 K in RPBE. Perhaps lower in rev-vdW-DF2, r²SCAN+rVV10 and optB88-vdW. The precursor's carbon has no sink in the model's main runs, so any that stays shuts the face, and limits the growth by assumption. A lack of deposition by the precursor alone, or a window's upper end, is therefore no sign that it's stable. In the other limit, if its carbon can also become graphite with no barrier, which may be too easy, the precursor alone first goes on depositing at 425 °C in rev-vdW-DF2. Only bare C atoms and chains become graphite, so any other fragments can jam the face, and delay that by over 100 K.", "rev-vdW-DF2": 323.0, "r²SCAN+rVV10": 323.0, "optB88-vdW": 323.0}, {"member": "Ir(211)", "note": "Perhaps lower in rev-vdW-DF2, r²SCAN+rVV10, optB88-vdW and RPBE. At 300 °C in rev-vdW-DF2 the deposit rises in step with the precursor's dose, though the precursor alone deposits almost nothing. That run has only the shared steps, and may crowd the precursor's own O, N or Si differently, so either result may be false. In the model all sites are alike, and each fragment and top has the best place that was found, so on this face every site can act as the step's edge, and the terraces have no paths of their own. As the precursor lands, a ligand already lets go of much of its hold on the metal, so its binding includes that, and its first barriers aren't those of the whole molecule. Whether a search finds such a form is partly chance, and can make similar precursors' binding differ by over 2 eV. The precursor's carbon has no sink in the model's main runs, so any that stays shuts the face, and limits the growth by assumption. A lack of deposition by the precursor alone, or a window's upper end, is therefore no sign that it's stable. In the other limit, if its carbon can also become graphite with no barrier, which may be too easy, the precursor alone first goes on depositing at 75 °C in rev-vdW-DF2. Only bare C atoms and chains become graphite, so any other fragments can jam the face, and delay that by over 100 K.", "rev-vdW-DF2": 323.0, "r²SCAN+rVV10": 323.0, "optB88-vdW": 323.0, "RPBE": 323.0}], "agreement": {"margin": 25.0, "all methods but RPBE": {"on_each_member's_sign": {"agree": 3, "disagree": 0}, "on_each_pair's_order": {"agree": 0, "disagree": 0, "too_close_to_tell": 3}}, "all methods": {"on_each_member's_sign": {"agree": 3, "disagree": 0}, "on_each_pair's_order": {"agree": 0, "disagree": 0, "too_close_to_tell": 3}}, "r²SCAN+rVV10 against rev-vdW-DF2": {"on_each_member's_sign": {"agree": 3, "disagree": 0}, "on_each_pair's_order": {"agree": 0, "disagree": 0, "too_close_to_tell": 3}, "mean_difference": 0.0, "mean_absolute_difference_as_percent_of_the_mean_size": 0.0, "mean_absolute_difference_in_changes_between_members_as_percent_of_their_mean_size": null}, "optB88-vdW against rev-vdW-DF2": {"on_each_member's_sign": {"agree": 3, "disagree": 0}, "on_each_pair's_order": {"agree": 0, "disagree": 0, "too_close_to_tell": 3}, "mean_difference": 0.0, "mean_absolute_difference_as_percent_of_the_mean_size": 0.0, "mean_absolute_difference_in_changes_between_members_as_percent_of_their_mean_size": null}, "RPBE against rev-vdW-DF2": {"on_each_member's_sign": {"agree": 2, "disagree": 0}, "on_each_pair's_order": {"agree": 0, "disagree": 0, "too_close_to_tell": 1}, "mean_difference": 0.0, "mean_absolute_difference_as_percent_of_the_mean_size": 0.0, "mean_absolute_difference_in_changes_between_members_as_percent_of_their_mean_size": null}}}, {"quantity": "the lowest temperature at which the precursor by itself goes on depositing if its carbon can also become graphite with no barrier, in K", "methods_and_checks": ["Our own mean-field simulations of thermal ALD on one face of the film, every 25 °C from 50 to 650 °C, with rate constants from plane-wave DFT: rev-vdW-DF2's structures and vibrations, and each functional's single points. Doses are 10 Pa of the precursor for 2 s and 100 Pa of each co-reactant for 10 s. optB88-vdW is close kin to rev-vdW-DF2, and RPBE has no dispersion, which can give a molecule a false barrier to landing. The model has only the film's own surface and buries free carbon only where a quantity says so, so it can miss the decomposition that ends a real window. It assumes that by-products never return, so that an uphill cycle can run, that a dose of Si or B limits itself, and that just one layer of a compound film can react in a cycle, and mixes freely. It also assumes that H and a co-reactant's own species don't crowd the precursor's, though in DFT's layers they do. Many windows rest on that, so a note gives rev-vdW-DF2's value with shared crowding where it differs. Each cycle has its own list of steps, whose choice can change a carbon-bearing precursor's growth hundreds of times, and decide whether there is any. A full layer can jam, since a step's products need their whole size in it, which can give a false lack of growth. Growth can be very sensitive to those sizes: making one residue 7% smaller cut one cycle's a hundredfold, and giving fragments that differ only in H their own sizes, in place of one, moved some onsets by over 200 K, in several functionals alike. Growth counts as the film's where it's near its composition, the precursor doesn't go on depositing with its residues, and no one foreign solid stays favoured, with over one atom a nm² of its foreign elements on the face, through all the doses (in unlimited growth, the precursor's) of the last cycle, or of most of the last ones where they swing. One usually is after some dose, so a real film may be impure. Growth doesn't count as self-limited where a longer dose of the precursor, or of a co-reactant with Al or Zn, was found to raise the deposit steeply, to several layers. All four functionals put every checked deposition from a halide, a carbonyl or RuO4 too far uphill, by about half of its enthalpy's mean size, so a lack of growth, or etching, may be false even where they agree. This model missed our pass mark against published processes (70% of each outcome right, and temperatures within 50 K, better than guessing their median and 75% in order). So did an earlier version, whose cases guided its changes. It ran at its own doses, on flat faces, and is fitted to no case, but wasn't built blind to any. Growth counted, self-limited or not, at any temperature that the paper tried, unless one foreign solid stayed favoured. The figures are rev-vdW-DF2's. Its new cases are too few for a pass. Of 6 processes that grew the metal, it grew it in 3, but all of those are just old cases with one more dose. In 6 that grew an oxide or a nitride, it grew no metal, but nothing else either. For 7 precursors, its temperatures of decomposition were a mean 219 K from the published ones (42% of the absolute temperature; +162 K with its sign), or 120 K (23%; +40 K) if their carbon can become graphite, against 85 K for guessing their median. Many of the published ones are only upper bounds, and one is disputed. On the old cases, which are no test of the changes, it grew the metal in 19 of the 24 that did (RPBE in 4, and rev-vdW-DF2 in 2 if every adsorbate crowds every other), and wrongly in 3 of the 11 that didn't. It was off by 78 K (16%; +58 K) in 18 lowest reported temperatures of growth, against 47 K for guessing, and by 267 K (50%; +255 K) in 8 of decomposition, or 126 K (24%; +37 K) with graphite, against 86 K. Temperatures outside 50 to 650 °C count as those ends, and without graphite 9 of the 15 precursors didn't decompose below 650 °C. Most of the processes that grew the metal burn the ligands of Ru, Rh or Ir, and none confirms the model's growth from a chloride, or of a silicide or an aluminide. The model also missed our pass mark on published processes for Co, Cu, Ni, Pt, W and four nitrides, with no silicide or aluminide among them. They were listed beforehand, but the model was then changed after runs on closely related cycles, and a few weren't calculated. In rev-vdW-DF2 it grew the metal in 13 of 15 that did (7 if every adsorbate crowds every other, and 4 in RPBE), though two of those were only a Cu precursor's own decomposition. The count stayed at 13 until more of nitrogen's steps were added, which made it 14, but that came after these results had been seen, so the gain is no test. It grew the metal in just 2 of 12 more that had been set aside as poorer tests. It grew a conducting nitride in 2 of 10 that did, and only from 450 °C. Of 28 that gave an oxide, another nitride or nothing, it wrongly grew the conductor in 11 (4 with that crowding), and nothing in 14. With O₂ or O₃ as the only co-reactant, all 12 processes of Co, Cu, Ni and W really gave oxides, but it gave the metal in 7. It was off by a mean 122 K (23% of the absolute temperature; +89 K with its sign) in 11 lowest reported temperatures of growth, most of all on the nitrides, against 79 K for guessing their median. In 11 temperatures of decomposition, many only bounds and none on Cu or Ni, it was off by 264 K (51%; +264 K), or 135 K (26%; +84 K) with graphite, against 66 K. Those figures count as 650 °C the 2 that didn't grow below that, and the 7 that didn't decompose (1 with graphite)."], "members": [{"member": "Ir(100)", "note": "With shared crowding, 573 K. As the precursor lands, a ligand already lets go of much of its hold on the metal, so its binding includes that, and its first barriers aren't those of the whole molecule. Whether a search finds such a form is partly chance, and can make similar precursors' binding differ by over 2 eV. The precursor's carbon has no sink in the model's main runs, so any that stays shuts the face, and limits the growth by assumption. A lack of deposition by the precursor alone, or a window's upper end, is therefore no sign that it's stable. In the other limit, if its carbon can also become graphite with no barrier, which may be too easy, the precursor alone first goes on depositing at 325 °C in rev-vdW-DF2. Only bare C atoms and chains become graphite, so any other fragments can jam the face, and delay that by over 100 K.", "rev-vdW-DF2": 598.0, "r²SCAN+rVV10": 598.0, "optB88-vdW": 573.0, "RPBE": 548.0}, {"member": "Ir(111)", "note": "No temperature can be given in RPBE. With shared crowding, 673 K. The precursor's carbon has no sink in the model's main runs, so any that stays shuts the face, and limits the growth by assumption. A lack of deposition by the precursor alone, or a window's upper end, is therefore no sign that it's stable. In the other limit, if its carbon can also become graphite with no barrier, which may be too easy, the precursor alone first goes on depositing at 425 °C in rev-vdW-DF2. Only bare C atoms and chains become graphite, so any other fragments can jam the face, and delay that by over 100 K.", "r²SCAN+rVV10": 748.0, "optB88-vdW": 673.0}, {"member": "Ir(211)", "note": "At 300 °C in rev-vdW-DF2 the deposit rises in step with the precursor's dose, though the precursor alone deposits almost nothing. That run has only the shared steps, and may crowd the precursor's own O, N or Si differently, so either result may be false. In the model all sites are alike, and each fragment and top has the best place that was found, so on this face every site can act as the step's edge, and the terraces have no paths of their own. As the precursor lands, a ligand already lets go of much of its hold on the metal, so its binding includes that, and its first barriers aren't those of the whole molecule. Whether a search finds such a form is partly chance, and can make similar precursors' binding differ by over 2 eV. The precursor's carbon has no sink in the model's main runs, so any that stays shuts the face, and limits the growth by assumption. A lack of deposition by the precursor alone, or a window's upper end, is therefore no sign that it's stable. In the other limit, if its carbon can also become graphite with no barrier, which may be too easy, the precursor alone first goes on depositing at 75 °C in rev-vdW-DF2. Only bare C atoms and chains become graphite, so any other fragments can jam the face, and delay that by over 100 K.", "rev-vdW-DF2": 348.0, "r²SCAN+rVV10": 373.0, "optB88-vdW": 348.0}]}, {"quantity": "the width of the film's window of self-limited growth up to 400 °C, in K (25 for each temperature in it)", "methods_and_checks": ["Our own mean-field simulations of thermal ALD on one face of the film, every 25 °C from 50 to 650 °C, with rate constants from plane-wave DFT: rev-vdW-DF2's structures and vibrations, and each functional's single points. Doses are 10 Pa of the precursor for 2 s and 100 Pa of each co-reactant for 10 s. optB88-vdW is close kin to rev-vdW-DF2, and RPBE has no dispersion, which can give a molecule a false barrier to landing. The model has only the film's own surface and buries free carbon only where a quantity says so, so it can miss the decomposition that ends a real window. It assumes that by-products never return, so that an uphill cycle can run, that a dose of Si or B limits itself, and that just one layer of a compound film can react in a cycle, and mixes freely. It also assumes that H and a co-reactant's own species don't crowd the precursor's, though in DFT's layers they do. Many windows rest on that, so a note gives rev-vdW-DF2's value with shared crowding where it differs. Each cycle has its own list of steps, whose choice can change a carbon-bearing precursor's growth hundreds of times, and decide whether there is any. A full layer can jam, since a step's products need their whole size in it, which can give a false lack of growth. Growth can be very sensitive to those sizes: making one residue 7% smaller cut one cycle's a hundredfold, and giving fragments that differ only in H their own sizes, in place of one, moved some onsets by over 200 K, in several functionals alike. Growth counts as the film's where it's near its composition, the precursor doesn't go on depositing with its residues, and no one foreign solid stays favoured, with over one atom a nm² of its foreign elements on the face, through all the doses (in unlimited growth, the precursor's) of the last cycle, or of most of the last ones where they swing. One usually is after some dose, so a real film may be impure. Growth doesn't count as self-limited where a longer dose of the precursor, or of a co-reactant with Al or Zn, was found to raise the deposit steeply, to several layers. All four functionals put every checked deposition from a halide, a carbonyl or RuO4 too far uphill, by about half of its enthalpy's mean size, so a lack of growth, or etching, may be false even where they agree. This model missed our pass mark against published processes (70% of each outcome right, and temperatures within 50 K, better than guessing their median and 75% in order). So did an earlier version, whose cases guided its changes. It ran at its own doses, on flat faces, and is fitted to no case, but wasn't built blind to any. Growth counted, self-limited or not, at any temperature that the paper tried, unless one foreign solid stayed favoured. The figures are rev-vdW-DF2's. Its new cases are too few for a pass. Of 6 processes that grew the metal, it grew it in 3, but all of those are just old cases with one more dose. In 6 that grew an oxide or a nitride, it grew no metal, but nothing else either. For 7 precursors, its temperatures of decomposition were a mean 219 K from the published ones (42% of the absolute temperature; +162 K with its sign), or 120 K (23%; +40 K) if their carbon can become graphite, against 85 K for guessing their median. Many of the published ones are only upper bounds, and one is disputed. On the old cases, which are no test of the changes, it grew the metal in 19 of the 24 that did (RPBE in 4, and rev-vdW-DF2 in 2 if every adsorbate crowds every other), and wrongly in 3 of the 11 that didn't. It was off by 78 K (16%; +58 K) in 18 lowest reported temperatures of growth, against 47 K for guessing, and by 267 K (50%; +255 K) in 8 of decomposition, or 126 K (24%; +37 K) with graphite, against 86 K. Temperatures outside 50 to 650 °C count as those ends, and without graphite 9 of the 15 precursors didn't decompose below 650 °C. Most of the processes that grew the metal burn the ligands of Ru, Rh or Ir, and none confirms the model's growth from a chloride, or of a silicide or an aluminide. The model also missed our pass mark on published processes for Co, Cu, Ni, Pt, W and four nitrides, with no silicide or aluminide among them. They were listed beforehand, but the model was then changed after runs on closely related cycles, and a few weren't calculated. In rev-vdW-DF2 it grew the metal in 13 of 15 that did (7 if every adsorbate crowds every other, and 4 in RPBE), though two of those were only a Cu precursor's own decomposition. The count stayed at 13 until more of nitrogen's steps were added, which made it 14, but that came after these results had been seen, so the gain is no test. It grew the metal in just 2 of 12 more that had been set aside as poorer tests. It grew a conducting nitride in 2 of 10 that did, and only from 450 °C. Of 28 that gave an oxide, another nitride or nothing, it wrongly grew the conductor in 11 (4 with that crowding), and nothing in 14. With O₂ or O₃ as the only co-reactant, all 12 processes of Co, Cu, Ni and W really gave oxides, but it gave the metal in 7. It was off by a mean 122 K (23% of the absolute temperature; +89 K with its sign) in 11 lowest reported temperatures of growth, most of all on the nitrides, against 79 K for guessing their median. In 11 temperatures of decomposition, many only bounds and none on Cu or Ni, it was off by 264 K (51%; +264 K), or 135 K (26%; +84 K) with graphite, against 66 K. Those figures count as 650 °C the 2 that didn't grow below that, and the 7 that didn't decompose (1 with graphite)."], "members": [{"member": "Ir(100)", "note": "As the precursor lands, a ligand already lets go of much of its hold on the metal, so its binding includes that, and its first barriers aren't those of the whole molecule. Whether a search finds such a form is partly chance, and can make similar precursors' binding differ by over 2 eV. The precursor's carbon has no sink in the model's main runs, so any that stays shuts the face, and limits the growth by assumption. A lack of deposition by the precursor alone, or a window's upper end, is therefore no sign that it's stable. In the other limit, if its carbon can also become graphite with no barrier, which may be too easy, the precursor alone first goes on depositing at 325 °C in rev-vdW-DF2. Only bare C atoms and chains become graphite, so any other fragments can jam the face, and delay that by over 100 K. At 175 and 350 °C in optB88-vdW the cycles don't settle, but swing, and their mean is given. Such swings need the model's uniform layer, and may not be real.", "rev-vdW-DF2": 0.0, "r²SCAN+rVV10": 0.0, "optB88-vdW": 0.0, "RPBE": 25.0}, {"member": "Ir(111)", "note": "The precursor's carbon has no sink in the model's main runs, so any that stays shuts the face, and limits the growth by assumption. A lack of deposition by the precursor alone, or a window's upper end, is therefore no sign that it's stable. In the other limit, if its carbon can also become graphite with no barrier, which may be too easy, the precursor alone first goes on depositing at 425 °C in rev-vdW-DF2. Only bare C atoms and chains become graphite, so any other fragments can jam the face, and delay that by over 100 K.", "rev-vdW-DF2": 0.0, "r²SCAN+rVV10": 0.0, "optB88-vdW": 0.0, "RPBE": 0.0}, {"member": "Ir(211)", "note": "At 300 °C in rev-vdW-DF2 the deposit rises in step with the precursor's dose, though the precursor alone deposits almost nothing. That run has only the shared steps, and may crowd the precursor's own O, N or Si differently, so either result may be false. In the model all sites are alike, and each fragment and top has the best place that was found, so on this face every site can act as the step's edge, and the terraces have no paths of their own. As the precursor lands, a ligand already lets go of much of its hold on the metal, so its binding includes that, and its first barriers aren't those of the whole molecule. Whether a search finds such a form is partly chance, and can make similar precursors' binding differ by over 2 eV. The precursor's carbon has no sink in the model's main runs, so any that stays shuts the face, and limits the growth by assumption. A lack of deposition by the precursor alone, or a window's upper end, is therefore no sign that it's stable. In the other limit, if its carbon can also become graphite with no barrier, which may be too easy, the precursor alone first goes on depositing at 75 °C in rev-vdW-DF2. Only bare C atoms and chains become graphite, so any other fragments can jam the face, and delay that by over 100 K. Growth counts as self-limited at 200 to 250, 325 to 375 and 425 to 650 °C in rev-vdW-DF2; 575 to 650 °C in optB88-vdW, though it's unlimited at a lower temperature. Only thresholds tell the two apart, so it may still rise in step with the dose. Growth counts as self-limited at 500 to 575 °C in r²SCAN+rVV10, but may not be saturated, since at up to 100 K less the deposit rises steeply with a longer dose. At 300 to 400 and 475 °C in RPBE the cycles don't settle, but swing, and their mean is given. Such swings need the model's uniform layer, and may not be real.", "rev-vdW-DF2": 0.0, "r²SCAN+rVV10": 0.0, "optB88-vdW": 0.0, "RPBE": 0.0}], "agreement": {"margin": 25.0, "all methods but RPBE": {"on_each_member's_sign": {"agree": 0, "disagree": 0, "too_close_to_tell": 3}, "on_each_pair's_order": {"agree": 0, "disagree": 0, "too_close_to_tell": 3}}, "all methods": {"on_each_member's_sign": {"agree": 0, "disagree": 0, "too_close_to_tell": 3}, "on_each_pair's_order": {"agree": 0, "disagree": 0, "too_close_to_tell": 3}}, "r²SCAN+rVV10 against rev-vdW-DF2": {"on_each_member's_sign": {"agree": 0, "disagree": 0, "too_close_to_tell": 3}, "on_each_pair's_order": {"agree": 0, "disagree": 0, "too_close_to_tell": 3}, "mean_difference": 0.0, "mean_absolute_difference_as_percent_of_the_mean_size": null, "mean_absolute_difference_in_changes_between_members_as_percent_of_their_mean_size": null}, "optB88-vdW against rev-vdW-DF2": {"on_each_member's_sign": {"agree": 0, "disagree": 0, "too_close_to_tell": 3}, "on_each_pair's_order": {"agree": 0, "disagree": 0, "too_close_to_tell": 3}, "mean_difference": 0.0, "mean_absolute_difference_as_percent_of_the_mean_size": null, "mean_absolute_difference_in_changes_between_members_as_percent_of_their_mean_size": null}, "RPBE against rev-vdW-DF2": {"on_each_member's_sign": {"agree": 0, "disagree": 0, "too_close_to_tell": 3}, "on_each_pair's_order": {"agree": 0, "disagree": 0, "too_close_to_tell": 3}, "mean_difference": 8.33, "mean_absolute_difference_as_percent_of_the_mean_size": null, "mean_absolute_difference_in_changes_between_members_as_percent_of_their_mean_size": null}}}]}